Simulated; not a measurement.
{"formula": "AsIF8", "space_group": "C2/c", "property": "orbital make-up of the electronic states", "method": {"name": "r²SCAN+rVV10, with Löwdin's projections of the states", "program": "our DFT code", "known_error": "In our tests on 61 crystals, our DFT code and VASP agreed within 0.05 eV on a centre and 1 point on a share nine times in ten, but another choice of orbitals often changes a share by 10 to 60% of itself, and typically moves a centre by 0.1 eV, or by 0.3 for an early metal's d and 0.7 for a metal's p."}, "notes": ["Our DFT code projects the states on free atoms' orbitals, made orthogonal by Löwdin's method, and our own script averages over energy, so counts and shares are approximate.", "A shell's centre is the mean energy of the middle 80% of its filled states, over all its element's atoms, and its marks are the means around their 10% and 90% points. Its count includes its share of the bonds, so a formally empty shell has one too.", "What a shell has below the lowest energy that is counted, as in the 2s bands of N, O and F, is left out, so its count can be short.", "Energies are from the valence-band top, and states are counted down to −12 eV, or −17 for As 4s. A shell may have gaps between its marks, so its centre is a mean and needn't be a level. Weight in a distant band can pull a mark far out, and the centre too.", "The shares of the highest filled and the lowest empty state are means over any states that are degenerate with them. Those within 0.3 eV can differ, since a flatter band nearby can outweigh that state.", "The rest of the states lies in shells that aren't named, such as most elements' outer s, or in no orbital, as between the atoms.", "These states are calculated without spin–orbit coupling, which would split I 5p.", "The remaining notes are on the crystal's structure and ground state.", "The gap of a halide in r²SCAN+rVV10 is typically 25 to 35% too narrow, by our tests."], "caution": "The crystal's structure or ground state is in some doubt; see the notes after the results.", "values": {"filled_shells": {"As 4s": {"electrons_per_atom": 0.6, "centre_eV": -10.46, "lower_mark_eV": -10.5, "upper_mark_eV": -10.4}, "As 4p": {"electrons_per_atom": 0.9, "centre_eV": -6.66, "lower_mark_eV": -7.4, "upper_mark_eV": -5.7}, "I 5p": {"electrons_per_atom": 3.0, "centre_eV": -2.95, "lower_mark_eV": -6.8, "upper_mark_eV": 0.0}, "F 2p": {"electrons_per_atom": 5.5, "centre_eV": -4.0, "lower_mark_eV": -6.7, "upper_mark_eV": -2.5}}, "shares_within_0.3_eV_of_the_valence_band_top_percent": {"I 5p": 72, "F 2p": 27, "the rest": 1}, "shares_within_0.3_eV_of_the_conduction_band_bottom_percent": {"I 5p": 62, "F 2p": 26, "As 4s": 3, "As 4p": 1, "the rest": 7}, "shares_of_the_highest_filled_state_percent": {"I 5p": 72, "F 2p": 27, "the rest": 1}, "shares_of_the_lowest_empty_state_percent": {"I 5p": 60, "F 2p": 26, "As 4s": 6, "the rest": 8}}, "structure": {"cell": {"a": 9.085, "b": 7.93, "c": 9.9, "beta": 119.48}, "sites": [["As", "4c", 0.25, 0.25, 0], ["I", "4e", 0, 0.1034, 0.25], ["F", "8f", 0.0342, 0.234, 0.924], ["F", "8f", 0.1645, 0.2717, 0.3381], ["F", "8f", 0.2205, 0.3874, 0.8552], ["F", "8f", 0.2449, 0.0753, 0.8825]], "relaxed_in": "r²SCAN+rVV10", "starting_structure": "a guess, made by putting other elements into another crystal's structure, and relaxing or resizing it with learned potentials"}, "ground_state": {"method": "r²SCAN+rVV10", "program": "our DFT code", "energy_above_hull_meV_per_atom": 40, "magnetic_order": "none"}, "notes_on_the_results": {"notes": ["The remaining notes are on the crystal's structure and ground state.", "The crystal's relaxation moved far from the starting structure."]}, "run_times": {"this_property": ["Our DFT code, r²SCAN+rVV10 single point with density of states (20 atoms, 5×5×5 k-mesh, 10×10×10 k-mesh for the density of states): 32 s on 16 vCPUs (AMD EPYC)."]}}